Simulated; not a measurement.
{"subject": "Diffusion of S in place of Al, with one Al vacancy, along the (211) twin boundary of CuAl2 (θ phase)", "series": ["Vacancies, alone or with a guest, diffusing along the (211) twin boundary of CuAl2 (θ phase), in which the moving element changes", "Diffusion of S in place of Al, with one Al vacancy, along grain boundaries of CuAl2 (θ phase), in which the boundary changes"], "method": "Plane-wave PAW r²SCAN, at a cutoff of 450 eV, with no spin–orbit coupling, zero-point energy, tunnelling or entropy. The periodic cell has 144 sites and one defect, 8.4 Å from its images. Its size is fixed, as are the atoms at its second boundary, 14.1 Å away. The perfect crystal's cell has 96 sites, and meshes that are about as dense. A learned potential proposed the defect's forms and the hops between them, some of several atoms at once, within about 4.5 Å of the boundary. An optimiser of ours then relaxed on r²SCAN's forces the forms that might be lowest, and the forms and saddles of the lowest routes, aiming at 0.03 eV/Å, on 5 k-points and with a Gaussian smearing of 0.25 eV. Those runs had no spin. It passed by those of the host's hops that the potential, corrected by the case's DFT results, put about 0.3 eV or more under their route's top. Hops in which atoms pass from site to site in a ring round the cell, or that take an antisite about half its width from the rest of the defect, were left out. Each relaxed hop was traced from end to end, in steps that move no atom by more than about 1 Å, so a short one may have no points but its ends and its top. No frequencies were calculated. Each energy is a single point on 27 k-points, with a search for lower electronic states, extrapolated from a smearing of 0.15 eV. There the program solves a few k-points and interpolates to the rest, and the search's trials take a coarser mesh. The other methods are such single points on r²SCAN's deciding structures, on 27 k-points, scaled to their own volume of CuAl2: PBEsol (360 eV, lengths × 1.0011) and RPBE (360 eV, lengths × 1.0199). Lengths, charges and moments are r²SCAN's. A route is a chain of hops that carries S on without end, at least partly along the named direction, and its migration barrier is its highest point over that defect's lowest form. A guest and its vacancy or extra atom travel together, within about half the cell's width, so routes on which they part are left out. Of the host's atoms only Al was sent from site to site, so forms and routes with antisites weren't sought, though any that turned up count. They could raise or lower the barrier. Each migration barrier counts from the lowest state in its own cell, so where the boundary binds the mover it can have a higher one than the crystal and still carry more.", "known_errors": "In random cases without a gap, a second search, twice as hard and on another potential, changed the easiest direction's value by 0.03 eV on average (2% of the mean value), and by over 0.1 eV in 4 of 32, and the other direction's by 0.02 eV on average (1% of the mean value), and by over 0.1 eV in 3 of 32. In tests, mostly of metals' grain boundaries, a new search in a cell of about twice the area changed the easiest direction's value by 0.15 eV on average (8% of the mean value), and by over 0.1 eV in 7 of 12, and the other direction's by 0.13 eV on average (6% of the mean value), and by over 0.1 eV in 3 of 11. One ordered boundary or interface at 0 K isn't a real one, which is more disordered and has many routes. ", "lab_check": "Too few measurements could be compared to pass or fail our migration barriers in conducting compounds. The mean error of r²SCAN was 1.56 eV for 3 loosely measured activation energies of guests in films of TiN (205% of their size, with all of ours too high). Such measurements disagree widely, and a film may have open gaps between its grains.", "clean_boundary": {"method": "r²SCAN", "crystal": "θ phase", "disorientation_deg": 68.16, "energy_J_m2": 0.283, "excess_volume_A": -0.0, "work_of_separation_J_m2": 2.2, "roomiest_hole_radius_A": 2.11, "roomiest_hole_radius_in_the_bulk_A": 1.85, "repeat_in_coincidence_cells": 1, "found_by": "A search of 873 trials on interatomic potentials, ranked by the learned PET-MAD, varied the grains' slide, the boundary's number of atoms and its repeat, at the crystal's composition. r²SCAN relaxed the lowest candidates, and this is the lowest of those that ended soundly, or the simplest that ties with it."}, "doubts": ["At the boundary a lone Al vacancy's lowest form has antisites in r²SCAN. Those weren't sought systematically beside the guest, so the pair may be only metastable, and its values don't compare with that vacancy's."], "in_the_perfect_crystal": [{"defect": "S in place of Al, with one Al vacancy", "searched": {"PET-MAD": {"starts": 122, "forms": 43, "paths": 248}, "r²SCAN": {"forms": 5, "paths": 3, "further_tops_looked_at": 3}}, "forms": [{"form": "A", "S": {"neighbours_A": {"Al": [2.36, 2.37, 2.41], "Cu": [2.44, 2.45]}, "next_atom_beyond_those_A": 3.29, "Voronoi_volume_A3": 17.3, "from_the_nearest_Al_site_A": 1.11, "Bader_charge_e": -1.53}, "emptiest_Al_site_before_it_was_emptied": {"neighbours_A": {"Cu": [2.56, 2.56, 2.56, 2.56], "Al": [2.7, 2.85, 2.85, 3.07, 3.07, 3.07, 3.07, 3.19, 3.19, 3.19, 3.19]}, "next_atom_beyond_those_A": 4.24, "Voronoi_volume_A3": 15.6}, "nearest_atom_to_that_site_now_A": 2.43, "S_to_that_A": 2.43, "over_the_lowest_form_eV": {"r²SCAN": 0.0}}, {"form": "B", "S": {"neighbours_A": {"Al": [2.31, 2.38, 2.68], "Cu": [2.33, 2.57]}, "next_atom_beyond_those_A": 3.09, "Voronoi_volume_A3": 18.2, "from_the_nearest_Al_site_A": 1.2, "Bader_charge_e": -1.41}, "emptiest_Al_site_before_it_was_emptied": {"neighbours_A": {"Cu": [2.56, 2.56, 2.56, 2.56], "Al": [2.7, 2.85, 2.85, 3.07, 3.07, 3.07, 3.07, 3.19, 3.19, 3.19, 3.19]}, "next_atom_beyond_those_A": 4.24, "Voronoi_volume_A3": 15.6}, "nearest_atom_to_that_site_now_A": 1.96, "S_to_that_A": 1.96, "over_the_lowest_form_eV": {"r²SCAN": 0.01}}, {"form": "C", "S": {"neighbours_A": {"Al": [2.28, 2.38, 2.43], "Cu": [2.39]}, "next_atom_beyond_those_A": 2.82, "Voronoi_volume_A3": 17.0, "from_the_nearest_Al_site_A": 1.17, "Bader_charge_e": -1.6}, "emptiest_Al_site_before_it_was_emptied": {"neighbours_A": {"Cu": [2.56, 2.56, 2.56, 2.56], "Al": [2.7, 2.85, 2.85, 3.07, 3.07, 3.07, 3.07, 3.19, 3.19, 3.19, 3.19]}, "next_atom_beyond_those_A": 4.24, "Voronoi_volume_A3": 15.6}, "nearest_atom_to_that_site_now_A": 2.58, "S_to_that_A": 2.87, "over_the_lowest_form_eV": {"r²SCAN": 0.35}}], "main_hops": [{"hop": 1, "between_forms": ["B", "C"], "atoms_that_move_A": [["Al", 2.85], ["S", 0.85]], "S_at_the_top": {"neighbours_A": {"Al": [2.35, 2.36, 2.42, 2.74], "Cu": [2.47, 2.72]}, "next_atom_beyond_those_A": 3.26, "Voronoi_volume_A3": 17.1, "Bader_charge_e": -1.6}, "top_over_its_two_ends_eV": {"r²SCAN": [0.89, 0.55]}, "top_over_the_lowest_form_eV": {"r²SCAN": 0.9}}], "lowest_route_in_any_direction": {"hops_in_a_repeat": 14, "repeat_A": 4.8, "highest_hop": 1, "migration_barrier_eV": {"r²SCAN": 0.9, "PBEsol": 0.86, "RPBE": 0.8}}}], "at_the_boundary": [{"defect": "S in place of Al, with one Al vacancy", "searched": {"PET-MAD": {"starts": 700, "forms": 375, "paths": 509}, "r²SCAN": {"forms": 13, "paths": 9, "further_tops_looked_at": 8}}, "forms": [{"form": "A", "S": {"height_A": 1.99, "neighbours_A": {"Cu": [2.32, 2.36], "Al": [2.37, 2.38, 2.39]}, "next_atom_beyond_those_A": 3.25, "Voronoi_volume_A3": 16.9, "from_the_nearest_Al_site_A": 1.23}, "emptiest_Al_site_before_it_was_emptied": {"height_A": 1.07, "neighbours_A": {"Cu": [2.48, 2.51, 2.53, 2.63, 2.78], "Al": [2.74, 2.84, 2.9, 3.04, 3.05, 3.06, 3.08]}, "next_atom_beyond_those_A": 3.14, "Voronoi_volume_A3": 15.3}, "nearest_atom_to_that_site_now_A": 2.49, "S_to_that_A": 2.49, "over_the_lowest_form_eV": {"r²SCAN": 0.0}}, {"form": "B", "S": {"height_A": 2.25, "neighbours_A": {"Al": [2.36, 2.38, 2.41], "Cu": [2.38, 2.45]}, "next_atom_beyond_those_A": 3.21, "Voronoi_volume_A3": 17.0, "from_the_nearest_Al_site_A": 1.02}, "emptiest_Al_site_before_it_was_emptied": {"height_A": 1.32, "neighbours_A": {"Cu": [2.46, 2.49, 2.55, 2.56], "Al": [2.63, 2.86, 2.87, 3.06, 3.06, 3.07, 3.09]}, "next_atom_beyond_those_A": 3.13, "Voronoi_volume_A3": 15.5}, "nearest_atom_to_that_site_now_A": 2.39, "S_to_that_A": 2.39, "over_the_lowest_form_eV": {"r²SCAN": 0.02}}, {"form": "C", "S": {"height_A": 0.06, "neighbours_A": {"Al": [2.29, 2.34, 2.35], "Cu": [2.39]}, "next_atom_beyond_those_A": 2.82, "Voronoi_volume_A3": 17.2, "from_the_nearest_Al_site_A": 1.43}, "emptiest_Al_site_before_it_was_emptied": {"height_A": 0.72, "neighbours_A": {"Cu": [2.45, 2.52, 2.67, 2.71], "Al": [2.63, 2.74, 2.75, 2.83, 3.05, 3.06, 3.08, 3.2, 3.22]}, "next_atom_beyond_those_A": 3.81, "Voronoi_volume_A3": 15.4}, "nearest_atom_to_that_site_now_A": 2.19, "S_to_that_A": 2.66, "over_the_lowest_form_eV": {"r²SCAN": 0.29}}, {"form": "D", "S": {"height_A": 1.18, "neighbours_A": {"Al": [2.31, 2.37, 2.39]}, "next_atom_beyond_those_A": 2.73, "Voronoi_volume_A3": 17.0, "from_the_nearest_Al_site_A": 1.41}, "emptiest_Al_site_before_it_was_emptied": {"height_A": 1.32, "neighbours_A": {"Cu": [2.46, 2.49, 2.55, 2.56], "Al": [2.63, 2.86, 2.87, 3.06, 3.06, 3.07, 3.09]}, "next_atom_beyond_those_A": 3.13, "Voronoi_volume_A3": 15.5}, "nearest_atom_to_that_site_now_A": 2.17, "S_to_that_A": 4.67, "over_the_lowest_form_eV": {"r²SCAN": 0.36}}], "main_hops": [{"hop": 1, "between_forms": ["D", "C"], "atoms_that_move_A": [["S", 3.5], ["Al", 0.8]], "S_at_the_top": {"height_A": 0.32, "neighbours_A": {"Cu": [2.42, 2.58, 2.72, 2.77], "Al": [2.42, 2.46, 2.69, 2.77]}, "next_atom_beyond_those_A": 3.35, "Voronoi_volume_A3": 15.8}, "top_over_its_two_ends_eV": {"r²SCAN": [0.56, 0.63]}, "top_over_the_lowest_form_eV": {"r²SCAN": 0.92}}], "lowest_route_along_[01-1]": {"highest_hop": 1, "migration_barrier_eV": {"r²SCAN": 0.92, "PBEsol": 0.69, "RPBE": 0.71}}, "lowest_route_along_the_normal_to_[01-1]": {"highest_hop": 1, "migration_barrier_eV": {"r²SCAN": 0.92, "PBEsol": 0.69, "RPBE": 0.71}}}], "result": {"in the perfect crystal": {"migration_barrier_eV": {"r²SCAN": 0.9, "PBEsol": 0.86, "RPBE": 0.8}}, "along [01-1]": {"migration_barrier_eV": {"r²SCAN": 0.92, "PBEsol": 0.69, "RPBE": 0.71}}, "along the normal to [01-1]": {"migration_barrier_eV": {"r²SCAN": 0.92, "PBEsol": 0.69, "RPBE": 0.71}}, "segregation_energy_eV_negative_if_bound": {"r²SCAN": -0.58, "PBEsol": -0.57, "RPBE": -0.51}, "easiest_top_over_the_lowest_state_in_the_perfect_crystal_eV": {"r²SCAN": 0.35, "PBEsol": 0.12, "RPBE": 0.2}, "easiest_direction_less_the_perfect_crystal_eV": {"r²SCAN": 0.02, "PBEsol": -0.17, "RPBE": -0.09}, "agreement": "In PBEsol and RPBE the migration barrier is lower along the boundary. In r²SCAN the difference is within 0.05 eV of zero. They span 0.19 eV, or 112% of the largest.", "with_the_segregation_energy_counted": {"about": "That difference plus the segregation energy is the change in the activation energy of the flux that this defect carries, while it's dilute and in equilibrium with the perfect crystal. A strongly bound one soon fills its sites, and then gains less. Another defect may carry more.", "easiest_direction_less_the_perfect_crystal_eV": {"r²SCAN": -0.55, "PBEsol": -0.74, "RPBE": -0.6}, "agreement": "The methods agree on the sign. In r²SCAN, PBEsol and RPBE that flux has a lower activation energy along the boundary. They span 0.19 eV, or 26% of the largest."}, "log10_rates": {"about": "The common logarithm of (kT/h) exp(−E/kT), per second, with that migration barrier as E. The prefactor is assumed, and entropies and correlation are left out, so it may be off by a few powers of ten. It's for a defect that is already there.", "at_100_C": {"easiest direction": {"r²SCAN": 0.5, "PBEsol": 3.6, "RPBE": 3.3, "spread": 3.1}, "perfect crystal": {"r²SCAN": 0.7, "PBEsol": 1.3, "RPBE": 2.1, "spread": 1.4}}, "at_400_C": {"easiest direction": {"r²SCAN": 6.3, "PBEsol": 8.0, "RPBE": 7.8, "spread": 1.7}, "perfect crystal": {"r²SCAN": 6.4, "PBEsol": 6.7, "RPBE": 7.2, "spread": 0.8}}}}, "structures": {"of": "S in place of Al, with one Al vacancy, at the boundary, relaxed in r²SCAN", "cell_A": [[6.8402, -4.8015, 0.0], [1.689, 9.603, 0.0], [0.0, 0.0, 28.1067]], "boundary_at_z_A": 14.05, "symbols": "Cu Cu Cu Cu Cu Cu Cu Cu Al Al Al Al Al Al Al Al Al Al Al Al Al Al Al Al Cu Cu Cu Cu Cu Cu Cu Cu Cu Cu Cu Cu Cu Cu Cu Cu Cu Cu Cu Cu Cu Cu Cu Cu Cu Cu Cu Cu Cu Cu Cu Cu Cu Cu Cu Cu Cu Cu Cu Cu Al Al Al Al Al Al Al Al Al Al Al Al Al Al Al Al Al Al Al Al Al Al Al Al Al Al Al Al Al Al Al Al Al Al Al Al Al Al Al Al Al Al Al Al Al Al Al Al Al Al Al Al Al Al Al Al Al Al Al Al Al Al Al Al Al Al Al Al Al Al Al Al Al Al Al Al Al Al S", "lowest_form_A": [[1.46, 2.08, 0.71], [7.63, 3.55, 1.82], [1.59, 2.34, 26.37], [3.09, 0.71, 27.65], [2.31, 6.88, 0.71], [8.48, 8.35, 1.82], [2.43, 7.14, 26.37], [3.93, 5.51, 27.65], [5.3, 4.05, 1.02], [6.82, 1.18, 1.32], [2.38, 4.43, 1.5], [3.8, 1.88, 1.7], [5.43, 0.67, 26.75], [0.71, 0.08, 27.03], [3.82, 3.08, 27.09], [7.02, 2.82, 27.39], [6.14, 8.85, 1.02], [7.67, 5.98, 1.32], [3.22, 9.23, 1.5], [4.64, 6.68, 1.7], [6.27, 5.47, 26.75], [1.55, 4.88, 27.03], [4.67, 7.88, 27.09], [7.87, 7.62, 27.39], [5.33, 0.29, 3.06], [3.81, 1.75, 4.24], [2.3, 3.2, 5.4], [8.48, 4.68, 6.55], [6.15, 1.33, 7.71], [4.65, 2.78, 8.92], [3.13, 4.22, 10.13], [0.79, 0.84, 11.3], [6.79, 2.42, 12.34], [5.39, 4.14, 13.62], [7.06, 2.81, 14.79], [0.89, 1.27, 15.9], [3.2, 4.54, 17.13], [4.73, 3.06, 18.3], [6.24, 1.62, 19.48], [0.05, 0.14, 20.62], [2.4, 3.46, 21.79], [3.91, 1.99, 22.96], [5.4, 0.54, 24.17], [7.75, 3.9, 25.31], [6.17, 5.09, 3.06], [4.65, 6.54, 4.24], [3.14, 8.01, 5.4], [9.34, 9.47, 6.57], [6.99, 6.15, 7.73], [5.47, 7.6, 8.88], [3.99, 9.04, 10.11], [1.64, 5.73, 11.24], [7.77, 7.16, 12.36], [6.27, 8.89, 13.58], [7.92, 7.57, 14.77], [1.72, 6.08, 15.9], [4.07, 9.33, 17.1], [5.58, 7.88, 18.3], [7.09, 6.42, 19.46], [0.9, 4.93, 20.63], [3.24, 8.27, 21.79], [4.75, 6.79, 22.96], [6.24, 5.35, 24.17], [8.59, 8.7, 25.31], [1.46, 2.05, 3.26], [3.84, 4.22, 3.67], [6.15, 2.6, 3.7], [8.48, 4.71, 4.0], [5.3, 0.21, 5.61], [7.65, 2.35, 5.92], [2.31, 0.74, 6.06], [4.64, 2.88, 6.37], [2.29, 3.12, 7.97], [3.78, 0.48, 8.28], [6.98, 3.67, 8.33], [0.8, 0.99, 8.71], [6.31, 1.32, 10.14], [0.78, 3.41, 10.7], [3.1, 1.78, 10.72], [5.42, 4.06, 11.06], [3.04, 4.16, 12.72], [7.77, 4.64, 12.98], [1.45, 2.0, 13.36], [3.24, 0.8, 15.02], [1.7, 3.64, 15.38], [6.17, 0.44, 15.37], [4.73, 2.93, 15.76], [7.07, 2.79, 17.34], [4.74, 0.6, 17.67], [2.4, 2.2, 17.75], [0.06, 0.11, 18.07], [3.24, 4.61, 19.68], [0.91, 2.46, 19.98], [6.23, 4.08, 20.11], [3.89, 1.92, 20.41], [6.25, 1.68, 22.02], [4.75, 4.32, 22.35], [1.57, 1.14, 22.41], [7.74, 3.82, 22.76], [2.41, 3.51, 24.33], [7.74, 1.42, 24.61], [5.37, 3.02, 24.82], [3.07, 0.81, 25.09], [2.3, 6.85, 3.26], [4.69, 9.02, 3.68], [7.0, 7.41, 3.71], [9.33, 9.5, 4.01], [6.14, 5.0, 5.62], [8.49, 7.16, 5.93], [3.16, 5.53, 6.06], [5.5, 7.7, 6.35], [3.14, 7.96, 7.94], [4.65, 5.25, 8.3], [7.84, 8.45, 8.38], [1.75, 5.79, 8.65], [7.01, 6.0, 10.24], [1.61, 8.15, 10.55], [3.98, 6.56, 10.74], [6.27, 8.51, 11.02], [3.85, 8.82, 12.75], [5.52, 6.54, 13.04], [2.15, 6.68, 13.4], [4.05, 5.59, 15.09], [2.56, 8.43, 15.36], [7.0, 5.23, 15.56], [5.58, 7.78, 15.75], [7.92, 7.58, 17.32], [5.52, 5.4, 17.74], [3.22, 7.03, 17.76], [0.88, 4.92, 18.06], [4.08, 9.41, 19.66], [1.74, 7.26, 19.99], [7.08, 8.89, 20.1], [4.74, 6.73, 20.41], [7.09, 6.48, 22.02], [5.59, 9.12, 22.35], [2.41, 5.94, 22.41], [8.58, 8.62, 22.76], [3.25, 8.31, 24.33], [8.58, 6.22, 24.61], [6.21, 7.82, 24.81], [3.91, 5.61, 25.09], [4.93, 1.01, 12.06]], "top_of_the_easiest_route_A": [[1.46, 2.08, 0.71], [7.63, 3.55, 1.82], [1.59, 2.34, 26.37], [3.09, 0.71, 27.65], [2.31, 6.88, 0.71], [8.48, 8.35, 1.82], [2.43, 7.14, 26.37], [3.93, 5.51, 27.65], [5.3, 4.05, 1.02], [6.82, 1.18, 1.32], [2.38, 4.43, 1.5], [3.8, 1.88, 1.7], [5.43, 0.67, 26.75], [0.71, 0.08, 27.03], [3.82, 3.08, 27.09], [7.02, 2.82, 27.39], [6.14, 8.85, 1.02], [7.67, 5.98, 1.32], [3.22, 9.23, 1.5], [4.64, 6.68, 1.7], [6.27, 5.47, 26.75], [1.55, 4.88, 27.03], [4.67, 7.88, 27.09], [7.87, 7.62, 27.39], [5.33, 0.3, 3.06], [3.82, 1.78, 4.25], [2.32, 3.24, 5.42], [8.51, 4.74, 6.56], [6.18, 1.41, 7.73], [4.68, 2.9, 8.89], [3.2, 4.36, 10.1], [0.86, 1.05, 11.28], [6.98, 2.54, 12.3], [5.42, 4.06, 13.6], [6.94, 2.51, 14.74], [0.73, 1.01, 15.95], [3.13, 4.39, 17.1], [4.66, 2.95, 18.31], [6.2, 1.5, 19.45], [0.01, 0.03, 20.62], [2.37, 3.39, 21.78], [3.88, 1.94, 22.96], [5.38, 0.51, 24.17], [7.74, 3.88, 25.31], [6.18, 5.1, 3.06], [4.66, 6.58, 4.24], [3.16, 8.04, 5.41], [9.36, 9.54, 6.57], [7.03, 6.22, 7.75], [5.52, 7.7, 8.92], [4.02, 9.15, 10.13], [1.72, 5.84, 11.29], [7.86, 7.4, 12.34], [6.32, 8.9, 13.62], [7.69, 7.25, 14.82], [1.64, 5.86, 15.79], [3.99, 9.21, 17.14], [5.51, 7.76, 18.32], [7.05, 6.3, 19.45], [0.86, 4.85, 20.62], [3.21, 8.18, 21.78], [4.73, 6.73, 22.96], [6.23, 5.31, 24.17], [8.59, 8.68, 25.31], [1.46, 2.07, 3.27], [3.86, 4.25, 3.68], [6.16, 2.62, 3.71], [8.49, 4.73, 4.01], [5.33, 0.25, 5.62], [7.66, 2.41, 5.93], [2.34, 0.77, 6.08], [4.68, 2.94, 6.35], [2.33, 3.2, 7.98], [3.84, 0.56, 8.3], [7.02, 3.75, 8.37], [0.85, 1.06, 8.7], [6.18, 1.36, 10.27], [0.85, 3.52, 10.57], [3.25, 1.88, 10.73], [5.56, 4.08, 11.0], [3.18, 4.29, 12.61], [7.88, 4.75, 13.08], [4.76, 1.71, 13.02], [3.24, 0.67, 15.14], [1.58, 3.41, 15.38], [6.07, 0.16, 15.59], [4.66, 2.84, 15.77], [7.0, 2.58, 17.27], [4.62, 0.48, 17.77], [2.31, 2.07, 17.73], [-0.01, -0.1, 18.08], [3.19, 4.52, 19.64], [0.85, 2.36, 19.98], [6.2, 3.96, 20.11], [3.85, 1.83, 20.42], [6.22, 1.61, 22.01], [4.72, 4.27, 22.35], [1.54, 1.06, 22.4], [7.71, 3.75, 22.76], [2.4, 3.48, 24.31], [7.72, 1.4, 24.61], [5.35, 2.98, 24.81], [3.06, 0.78, 25.09], [2.31, 6.87, 3.27], [4.7, 9.05, 3.68], [7.01, 7.42, 3.71], [9.33, 9.53, 4.01], [6.17, 5.06, 5.62], [8.51, 7.21, 5.94], [3.19, 5.58, 6.07], [5.52, 7.74, 6.36], [3.17, 8.01, 7.98], [4.69, 5.38, 8.29], [7.86, 8.55, 8.37], [1.68, 5.87, 8.71], [7.05, 6.19, 10.29], [1.7, 8.31, 10.6], [4.1, 6.65, 10.78], [6.35, 8.88, 11.04], [4.0, 8.86, 12.64], [8.79, 9.69, 13.1], [5.63, 6.5, 13.08], [2.35, 7.0, 13.54], [4.02, 5.48, 15.08], [6.87, 4.93, 15.62], [5.43, 7.66, 15.78], [7.85, 7.41, 17.33], [5.43, 5.28, 17.78], [3.12, 6.92, 17.64], [0.83, 4.75, 18.07], [4.04, 9.32, 19.67], [1.72, 7.16, 19.96], [7.04, 8.77, 20.12], [4.7, 6.62, 20.42], [7.07, 6.41, 22.01], [5.56, 9.07, 22.36], [2.38, 5.87, 22.41], [8.55, 8.55, 22.76], [3.24, 8.29, 24.31], [8.58, 6.19, 24.61], [6.2, 7.79, 24.81], [3.9, 5.58, 25.09], [1.49, 1.58, 13.73]]}, "run_times": ["search for forms and paths on the learned potential PET-MAD (143 atoms): 3,766 s on 16 vCPUs (Intel Xeon).", "r²SCAN relaxations of forms, paths and saddles in the DFT code, 32 runs (95 to 143 atoms): 257 to 3,758 s each on 8 vCPUs (AMD EPYC, Intel Xeon).", "search for forms and paths on the learned potential PET-MAD, 9 runs (95 to 143 atoms): 3 to 1,179 s each on 8 vCPUs (AMD EPYC, Intel Xeon).", "r²SCAN single point, with a search for lower electronic states, in the DFT code, 5 runs (143 atoms): 33 to 41 s each on one H100.", "PBEsol stresses of the perfect crystal, for its lattice, in the DFT code (6 atoms): 51 s on 16 vCPUs (AMD EPYC).", "PBEsol single point, with a search for lower electronic states, in the DFT code, 3 runs (143 atoms): 19 to 26 s each on one H100.", "RPBE stresses of the perfect crystal, for its lattice, in the DFT code (6 atoms): 49 s on 16 vCPUs (AMD EPYC).", "RPBE single point, with a search for lower electronic states, in the DFT code, 3 runs (143 atoms): 21 to 24 s each on one H100.", "r²SCAN single point, with a search for lower electronic states, in the DFT code (144 atoms): 30 s on one H200.", "PBEsol single point, with a search for lower electronic states, in the DFT code (144 atoms): 15 s on one H200.", "RPBE single point, with a search for lower electronic states, in the DFT code (144 atoms): 20 s on one H200.", "r²SCAN single point, with a search for lower electronic states, in the DFT code, 5 runs (95 to 96 atoms): 247 to 838 s each on 8 vCPUs (AMD EPYC, AMD EPYC 9755, Intel Xeon).", "PBEsol single point, with a search for lower electronic states, in the DFT code, 4 runs (95 to 96 atoms): 120 to 227 s each on 8 vCPUs (AMD EPYC, AMD EPYC 9755).", "RPBE single point, with a search for lower electronic states, in the DFT code, 4 runs (95 to 96 atoms): 129 to 284 s each on 8 vCPUs (AMD EPYC, Intel Xeon)."]}